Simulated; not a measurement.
{"series": "Covers on the 0.71 nm (111) film of Ag (fcc)", "what_changes": "the element on its upper face, at 6.9 atoms per nm²", "about": "These values are gathered from the members' own records, and the series may have further members that aren't given here. A pair of members is compared in the methods that have both. The methods disagree on it if two put it in opposite orders, each by more than any stated margin, and it's otherwise too close to tell if one is within that margin. Signs are counted likewise. A percentage is null where the mean size is within the margin. Agreement between methods doesn't show that they're right.", "quantities": [{"quantity": "the change in the ballistic conductance along [10-1], in % of the bare film's", "methods_and_checks": ["Plane-wave DFT in VASP, for perfect, free-standing cuts through the crystal, relaxed in r²SCAN, and scaled to each other method's lattice. The cover has one atom in every 2 repeats of the bare film, or 6.9 per nm². It's perfectly ordered, so it changes the bands but scatters nothing. Its atoms lie 2.9 Å apart, in rows that are 5.0 Å apart and run at 60° to [10-1] and 30° to [1-21]. Sizes are nominal. The ballistic conductance counts the open channels at 300 K, and isn't a resistivity. It hasn't been checked against measurements."], "members": [{"member": "Cl", "note": "Cl atoms this close in their rows probably repel one another, so they bind more weakly than in a sparser cover, and their overlap may be much of the change in conductance.", "r²SCAN": -34.0, "PBEsol": -33.0, "RPBE": -32.0}, {"member": "F", "r²SCAN": -39.0, "PBEsol": -38.0, "RPBE": -38.0}, {"member": "H", "note": "In r²SCAN the cover is unstable to its molecules at this coverage.", "r²SCAN": -47.0, "PBEsol": -46.0, "RPBE": -46.0}, {"member": "N", "note": "It has moments in r²SCAN, unlike the bulk in these runs. r²SCAN tends to overestimate a metal's moments, so they may be too large or spurious. In r²SCAN the cover is unstable to its molecules at this coverage.", "r²SCAN": -57.0, "PBEsol": -50.0, "RPBE": -60.0}, {"member": "O", "note": "It has moments in r²SCAN, unlike the bulk in these runs. r²SCAN tends to overestimate a metal's moments, so they may be too large or spurious.", "r²SCAN": -47.0, "PBEsol": -47.0, "RPBE": -46.0}], "agreement": {"margin": 3.0, "all methods": {"on_each_member's_sign": {"agree": 5, "disagree": 0}, "on_each_pair's_order": {"agree": 8, "disagree": 0, "too_close_to_tell": 2}}, "PBEsol against r²SCAN": {"on_each_member's_sign": {"agree": 5, "disagree": 0}, "on_each_pair's_order": {"agree": 8, "disagree": 0, "too_close_to_tell": 2}, "mean_difference": 2.0, "mean_absolute_difference_as_percent_of_the_mean_size": 4.5, "mean_absolute_difference_in_changes_between_members_as_percent_of_their_mean_size": 25.9}, "RPBE against r²SCAN": {"on_each_member's_sign": {"agree": 5, "disagree": 0}, "on_each_pair's_order": {"agree": 9, "disagree": 0, "too_close_to_tell": 1}, "mean_difference": 0.4, "mean_absolute_difference_as_percent_of_the_mean_size": 3.6, "mean_absolute_difference_in_changes_between_members_as_percent_of_their_mean_size": 18.5}}}, {"quantity": "the change in the ballistic conductance along [1-21], in % of the bare film's", "methods_and_checks": ["Plane-wave DFT in VASP, for perfect, free-standing cuts through the crystal, relaxed in r²SCAN, and scaled to each other method's lattice. The cover has one atom in every 2 repeats of the bare film, or 6.9 per nm². It's perfectly ordered, so it changes the bands but scatters nothing. Its atoms lie 2.9 Å apart, in rows that are 5.0 Å apart and run at 60° to [10-1] and 30° to [1-21]. Sizes are nominal. The ballistic conductance counts the open channels at 300 K, and isn't a resistivity. It hasn't been checked against measurements."], "members": [{"member": "Cl", "note": "Cl atoms this close in their rows probably repel one another, so they bind more weakly than in a sparser cover, and their overlap may be much of the change in conductance.", "r²SCAN": -15.0, "PBEsol": -10.0, "RPBE": -12.0}, {"member": "F", "r²SCAN": -23.0, "PBEsol": -21.0, "RPBE": -23.0}, {"member": "H", "note": "In r²SCAN the cover is unstable to its molecules at this coverage.", "r²SCAN": -34.0, "PBEsol": -34.0, "RPBE": -34.0}, {"member": "N", "note": "It has moments in r²SCAN, unlike the bulk in these runs. r²SCAN tends to overestimate a metal's moments, so they may be too large or spurious. In r²SCAN the cover is unstable to its molecules at this coverage.", "r²SCAN": -51.0, "PBEsol": -40.0, "RPBE": -57.0}, {"member": "O", "note": "It has moments in r²SCAN, unlike the bulk in these runs. r²SCAN tends to overestimate a metal's moments, so they may be too large or spurious.", "r²SCAN": -36.0, "PBEsol": -33.0, "RPBE": -35.0}], "agreement": {"margin": 3.0, "all methods": {"on_each_member's_sign": {"agree": 5, "disagree": 0}, "on_each_pair's_order": {"agree": 9, "disagree": 0, "too_close_to_tell": 1}}, "PBEsol against r²SCAN": {"on_each_member's_sign": {"agree": 5, "disagree": 0}, "on_each_pair's_order": {"agree": 9, "disagree": 0, "too_close_to_tell": 1}, "mean_difference": 4.2, "mean_absolute_difference_as_percent_of_the_mean_size": 13.2, "mean_absolute_difference_in_changes_between_members_as_percent_of_their_mean_size": 29.4}, "RPBE against r²SCAN": {"on_each_member's_sign": {"agree": 5, "disagree": 0}, "on_each_pair's_order": {"agree": 9, "disagree": 0, "too_close_to_tell": 1}, "mean_difference": -0.4, "mean_absolute_difference_as_percent_of_the_mean_size": 6.3, "mean_absolute_difference_in_changes_between_members_as_percent_of_their_mean_size": 22.4}}}]}